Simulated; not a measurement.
{"formula": "YMg4Ni", "space_group": "Pmma", "property": "plasma frequency and Fermi velocity", "method": {"name": "r²SCAN", "program": "The DFT code and BoltzTraP2 26.3.1", "known_error": "In our tests on 28 metals, its plasma frequencies missed the measured ones by 13% in the median and were mostly too high, most of all in the magnets Fe and FeSn, at 1.7 and 2.6 times the measured."}, "notes": ["BoltzTraP2 interpolated the bands from 924 irreducible k-points. The sums over the Fermi surface are at 300 K, without spin–orbit coupling. The plasma frequency is Drude's, unscreened. All electrons are taken to have one mean free path λ, which isn't calculated. Correlations that make electrons heavier are left out."], "values": {"plasma_frequency_eV": 3.72, "rms_fermi_velocity_1e5_m_per_s": 4.79, "resistivity_times_mean_free_path_1e-16_ohm_m2": 17.9, "lowest_plasma_frequency_eV": 2.53, "highest_plasma_frequency_eV": 4.52, "resistivity_times_mean_free_path_along_best_axis_1e-16_ohm_m2": 12.7, "resistivity_times_mean_free_path_along_worst_axis_1e-16_ohm_m2": 33.3}, "structure": {"cell": {"a": 8.481, "b": 4.184, "c": 7.254}, "sites": [["Y", "2e", 0.25, 0, 0.4121], ["Mg", "2a", 0, 0, 0], ["Mg", "2f", 0.25, 0.5, 0.0482], ["Mg", "4j", 0.0656, 0.5, 0.6974], ["Ni", "2e", 0.25, 0, 0.7914]], "relaxed_in": "r²SCAN", "starting_structure": "a guess, made by putting other elements into a known structure and scaling its cell"}, "ground_state": {"method": "r²SCAN", "program": "dft", "energy_above_hull_meV_per_atom": 18, "magnetic_order": "none"}, "notes_on_the_results": {"notes": ["The plasma frequency is 4.52 eV along b, 3.83 along a and 2.53 along c, with a root mean square of 3.72. On their own k-mesh, these sums have 0.49 states per eV and atom at the Fermi level.", "The resistivity times λ is 12.7 × 10⁻¹⁶ Ω m² along b, 17.1 along a and 33.3 along c, with a harmonic mean of 17.9."]}, "run_times": {"this_property": ["r²SCAN single point with band energies, 7 runs (12 atoms, 168 k-points): from 10 s (bands at 156 k-points) to 22 s (bands at 924 k-points) on 16 vCPUs, summing to 94 s.", "BoltzTraP2, band interpolation and Boltzmann transport, 4 runs (12 atoms, 7 bands): from 3 s (69 irreducible k-points) to 8 s (924 irreducible k-points) on 4 vCPUs (Intel Xeon), summing to 18 s.", "Together these used 26 vCPU-minutes."]}}